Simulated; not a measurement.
{"property": "nucleation of a metal on a surface: a small cluster, flat against heaped", "metal": "Au", "atoms": 6, "substrate": "bare Ge(100), with buckled dimers (p(2×2))", "series": ["Au clusters on bare Ge(100), with buckled dimers (p(2×2)), by the number of atoms", "Clusters of 6 atoms on bare Ge(100), with buckled dimers (p(2×2)), by the metal", "Clusters of 6 Au atoms, by the substrate"], "slab": "The slab was cut from the bulk crystal, with 7 atomic layers and an H-capped back. The lowest 2 layers and their H are held. Its cell has 72 atoms. The p(2×2) buckling stands in for the real face's closely related c(4×2).", "method": "Plane-wave PAW DFT, with a dipole correction, a 2×2 k-mesh shifted off Γ and 0.03 eV of Gaussian smearing, from which the energies are extrapolated to none. r²SCAN+rVV10 (cutoff 510 eV) chose the structures. PBEsol (510 eV) and rev-vdW-DF2 (510 eV) relaxed those again wherever they give a value, with no wider search. All are on r²SCAN+rVV10's lattice. HSE06+D3(BJ) (510 eV) gives single points on r²SCAN+rVV10's structures. In the DFT code each final energy had a search for lower electronic states with collinear spins, which doesn't try every magnetic order. There is no spin–orbit, zero-point or thermal term, and no vibrations were calculated. The free atom is in each method's lowest state, which needn't be the real atom's.", "search": "The learned potentials PET-MAD-S v1.6.0 and PET-OMat-S v1.0.0 (with D3) and a third one relaxed 550 random, grown and altered starts, and any that split or came within 4.3 Å of its periodic image was dropped. r²SCAN+rVV10 at 450 eV on a 1×1 k-mesh shifted off Γ began to relax 29 of their low structures, and went on with 6, of which 3 had the full settings. A potential also chose some of the relaxations' steps, but every structure here ends on DFT's own forces (at most 0.06 eV/Å, or 0.08 in the other relaxed methods). In PBEsol and rev-vdW-DF2 the lone adatom is a lower one, at another site or spin than the one that is printed, from a separate search for its diffusion in the same cell. The clusters had no such search, so that is left out of the agreement on the binding's sign.", "definitions": "A cluster is heaped if an atom sits on top of others, or stands over 1.2 Å above one and clearly further from the slab, so an upright one counts. Any other is called flat, and can be tilted, puckered or even three-dimensional. Either may be a saddle. One under which a bond of the slab has parted counts apart, as reacted. Reactions, alloying and defects weren't searched for. But for their difference, the energies are of the lower of flat and heaped, and a positive binding is a gain.", "known_errors": "This method missed our own marks against measurements. In r²SCAN+rVV10, dimers' binding on metals had a median error of 47% (0.09 eV; always guessing the measured median gives 34%), too strong in 6 of 14, with the right sign in 10 of 11 changes over 0.1 eV. Lone atoms' binding, nearly all on metals, had a median error of 26% (0.53 eV; always guessing the measured median gives 15%), too strong in 21 of 26, with the right sign in 48 of 62 changes over 0.1 eV. Whether the flat cluster of six is the lower gave the observed wetting in 50 of 59 pairs, and wrongly said 'wets' in 9 and 'does not wet' in 0, while guessing that metals alone are wetted gets 50. No nitride, silica or passivated face was among these. A search of twice the effort from another seed, on 25 random pairs of this sort, ended over 0.1 eV lower for 8 of 129 structures and as much higher for 1 (by at most 1.2 eV, or 11% of that one's binding against free atoms). It found 6 forms that the first hadn't, and missed 3. With a denser mesh (and a metal one layer thicker) or a wider sheet, the binding per atom of 12 clusters of four against free atoms moved by at most 0.09 eV (2%). Heaped less flat moved by at most 0.11 eV (10% of its mean size), but for one case whose new search missed the lowest heap, by 2.0 eV.", "doubts": ["Some of these results are doubtful; see the notes after them."], "energies_eV": {"heaped less flat, for the whole cluster (positive if flat is lower)": {"r²SCAN+rVV10": 0.75, "PBEsol": 0.72, "rev-vdW-DF2": 0.7, "HSE06+D3(BJ)": 0.68}, "binding per atom, against lone adatoms": {"r²SCAN+rVV10": 0.35, "PBEsol": 0.26, "rev-vdW-DF2": 0.18, "HSE06+D3(BJ)": 0.39}, "binding of the last atom, against a lone adatom": {"r²SCAN+rVV10": 0.73, "PBEsol": 0.43}, "energy per atom over the bulk metal": {"r²SCAN+rVV10": 0.33, "PBEsol": 0.31, "rev-vdW-DF2": 0.26}, "binding per atom, against free atoms": {"r²SCAN+rVV10": 3.49, "PBEsol": 3.42, "rev-vdW-DF2": 3.11, "HSE06+D3(BJ)": 3.18}, "binding against two clusters, of 4 and 2 atoms": {"r²SCAN+rVV10": 1.1, "PBEsol": 1.07, "rev-vdW-DF2": 0.87, "HSE06+D3(BJ)": 1.09}, "binding against two clusters, of 3 and 3 atoms": {"r²SCAN+rVV10": 1.15, "PBEsol": 1.12, "rev-vdW-DF2": 0.68}}, "agreement_on_the_sign": {"heaped less flat, for the whole cluster (positive if flat is lower)": "all 4 methods agree", "binding per atom, against lone adatoms": "all 2 methods agree"}, "reacted_over_the_lowest_intact_in_r²SCAN+rVV10_eV": -0.59, "structures_in_r²SCAN+rVV10": {"surface_cell_ang": [[11.31, 0.0], [0.0, 11.31]], "flat": {"shape": "planar", "raised_atoms": 0, "distances_between_neighbours_ang": [2.68, 2.68, 2.71, 2.75, 2.75, 2.75, 2.75, 2.93, 2.93], "each_atom's_nearest_in_the_slab_ang": ["Ge 2.53, Ge 2.85, Ge 2.86", "Ge 2.47", "Ge 2.42", "Ge 2.42", "Ge 2.46", "Ge 2.52, Ge 2.86, Ge 2.87"], "heights_over_the_clean_slab's_highest_atom_but_H_ang": [1.02, 1.21, 1.14, 1.14, 1.21, 1.02], "largest_move_of_a_slab_atom_but_H_ang": 0.75, "bader_charge_e": -1.22, "atoms'_Hirshfeld_moments_muB": [0.0, 0.0, 0.0, 0.0, 0.0, 0.0], "moment_of_the_cell_muB": 0.0, "highest_filled_and_lowest_empty_level_on_the_mesh_from_the_vacuum_eV": [-5.26, -4.76], "binding_within_the_cluster_lifted_off_and_frozen_eV": 11.1, "binding_of_that_frozen_cluster_to_the_slab_eV": 9.83, "distance_to_its_periodic_image_ang": 6.4, "atoms_from_its_middle_ang": ["Au -0.38 -2.46 -0.11", "Au 1.32 -0.31 0.09", "Au 3.00 1.87 0.01", "Au -3.00 -1.87 0.02", "Au -1.32 0.31 0.09", "Au 0.39 2.46 -0.10"], "nearest_slab_atoms_ang": ["Ge 4.72 0.91 -1.38", "Ge -4.72 -0.91 -1.38", "Ge -1.95 1.93 -1.67", "Ge 1.95 -1.93 -1.66", "Ge 0.88 4.64 -1.28", "Ge -0.88 -4.64 -1.28", "Ge 0.07 -2.97 -2.89", "Ge -0.07 2.97 -2.89", "Ge 2.98 -0.05 -2.87"]}, "heaped": {"shape": "three-dimensional", "raised_atoms": 1, "distances_between_neighbours_ang": [2.66, 2.68, 2.7, 2.76, 2.76, 2.81, 2.81, 2.82, 2.82], "each_atom's_nearest_in_the_slab_ang": ["Ge 5.02", "Ge 2.47", "Ge 2.37", "Ge 2.38", "Ge 2.42, Ge 2.78", "Ge 2.39"], "heights_over_the_clean_slab's_highest_atom_but_H_ang": [3.45, 1.59, 1.59, 1.58, 1.26, 1.59], "largest_move_of_a_slab_atom_but_H_ang": 0.59, "bader_charge_e": -1.17, "atoms'_Hirshfeld_moments_muB": [0.0, 0.0, 0.0, 0.0, 0.0, 0.0], "moment_of_the_cell_muB": 0.0, "highest_filled_and_lowest_empty_level_on_the_mesh_from_the_vacuum_eV": [-4.98, -4.49], "binding_within_the_cluster_lifted_off_and_frozen_eV": 10.4, "binding_of_that_frozen_cluster_to_the_slab_eV": 9.78, "distance_to_its_periodic_image_ang": 5.3, "atoms_from_its_middle_ang": ["Au 0.27 0.71 1.60", "Au 0.20 -1.34 -0.25", "Au -1.69 0.75 -0.25", "Au 2.18 0.66 -0.27", "Au -1.26 -3.53 -0.58", "Au 0.30 2.75 -0.25"], "nearest_slab_atoms_ang": ["Ge -2.97 1.20 -2.20", "Ge 3.52 0.28 -2.20", "Ge -0.19 4.07 -2.18", "Ge -1.91 -5.37 -2.03", "Ge 0.80 -2.68 -2.24", "Ge -1.04 -3.63 -3.61"]}, "reacted": {"shape": "planar", "distances_between_neighbours_ang": [2.73, 2.74, 2.76, 2.8, 2.8, 2.88, 3.0], "each_atom's_nearest_in_the_slab_ang": ["Ge 2.50", "Ge 2.50", "Ge 2.41", "Ge 2.63, Ge 2.70", "Ge 2.49, Ge 2.52", "Ge 2.46, Ge 2.47"], "heights_over_the_clean_slab's_highest_atom_but_H_ang": [1.11, 0.81, 1.1, 1.23, 0.84, 0.98], "slab_bonds_parted": {"Ge–Ge": 1}, "largest_move_of_a_slab_atom_but_H_ang": 1.33, "bader_charge_e": -1.5, "atoms'_Hirshfeld_moments_muB": [0.0, 0.0, 0.0, 0.0, 0.0, 0.0], "moment_of_the_cell_muB": 0.0, "highest_filled_and_lowest_empty_level_on_the_mesh_from_the_vacuum_eV": [-5.16, -4.81], "distance_to_its_periodic_image_ang": 4.6, "atoms_from_its_middle_ang": ["Au 1.57 1.04 0.10", "Au 2.64 3.54 -0.20", "Au -1.12 1.46 0.09", "Au -0.19 -1.14 0.22", "Au -2.96 -0.90 -0.17", "Au 0.06 -3.99 -0.03"], "nearest_slab_atoms_ang": ["Ge -2.16 3.02 -1.42", "Ge -1.71 -2.81 -1.25", "Ge 1.19 -5.95 -1.05", "Ge -4.91 0.20 -1.26", "Ge 1.68 -0.80 -1.60", "Ge 4.39 2.06 -1.21", "Ge 2.71 1.14 -2.78", "Ge -0.27 -1.65 -2.86"]}}, "states_in_HSE06+D3(BJ)": {"flat": {"moment_of_the_cell_muB": 0.0, "highest_filled_and_lowest_empty_level_on_the_mesh_from_the_vacuum_eV": [-5.31, -4.58]}, "heaped": {"moment_of_the_cell_muB": 0.0, "highest_filled_and_lowest_empty_level_on_the_mesh_from_the_vacuum_eV": [-4.97, -4.14]}, "clean slab": {"band_edges_from_the_vacuum_on_a_2x2_mesh_through_Gamma_eV": [-5.05, -4.41]}, "D3's_part_of_heaped_less_flat_which_can_jump_with_coordination_eV": 0.41}, "lone_adatom": {"binding_against_the_free_atom_eV": {"r²SCAN+rVV10": 3.13, "PBEsol": 3.16, "rev-vdW-DF2": 2.93, "HSE06+D3(BJ)": 2.79}, "in_r²SCAN+rVV10": {"each_atom's_nearest_in_the_slab_ang": ["Ge 2.45, Ge 2.51"], "heights_over_the_clean_slab's_highest_atom_but_H_ang": [0.64], "largest_move_of_a_slab_atom_but_H_ang": 0.87, "bader_charge_e": -0.33, "atoms'_Hirshfeld_moments_muB": [0.0], "moment_of_the_cell_muB": 1.0, "highest_filled_and_lowest_empty_level_on_the_mesh_from_the_vacuum_eV": [-5.05, -4.57]}}, "free_atom's_unpaired_electrons": {"r²SCAN+rVV10": 1.0, "PBEsol": 1.0, "rev-vdW-DF2": 1.0, "HSE06+D3(BJ)": 1.0}, "bulk_metal_cohesive_energy_eV": {"r²SCAN+rVV10": 3.82, "PBEsol": 3.73, "rev-vdW-DF2": 3.37}, "clean_slab_in_r²SCAN+rVV10": {"band_edges_from_the_vacuum_on_a_2x2_mesh_through_Gamma_eV": [-4.95, -4.65]}, "other_runs": "Those of the lone adatom, the clean slab and the other references are in this pair's record of two atoms, and each smaller cluster's in its own.", "notes_on_the_results": {"doubts": ["Under the lone adatom, a slab atom over 4.5 Å away moved by 0.5 Å, so its energy may include a change of the surface itself.", "Under the flat cluster of 5, a slab atom over 4.5 Å away moved by 0.8 Å, so its energy may include a change of the surface itself.", "With 3, 4, 5 and 6 Au a reacted structure lies lower in r²SCAN+rVV10, so the intact ones that the energies use are only metastable."]}, "run_times": ["relaxations with a learned potential, and not DFT, 5 runs (78 atoms): 1 to 17 s each on one shared H100.", "search for a cluster's structures on the learned potential PET-MAD-S v1.6.0 (78 atoms): 521 s on 8 vCPUs (AMD EPYC).", "search for a cluster's structures on the learned potential PET-OMat-S v1.0.0 (78 atoms): 300 s on 8 vCPUs (Intel Xeon).", "r²SCAN+rVV10 points of a first look at a cluster, in the DFT code, 12 runs (78 atoms): 129 to 173 s each on 8 vCPUs (AMD EPYC, AMD EPYC 9755, Intel Xeon).", "r²SCAN+rVV10 points of a first look at a cluster (first steps chosen on PET-MAD-S v1.6.0, corrected to them), in the DFT code, 10 runs (78 atoms): 131 to 522 s each on 8 vCPUs (AMD EPYC, AMD EPYC 9755, Intel Xeon).", "r²SCAN+rVV10 points of a first look at a cluster (first steps chosen on PET-OMat-S v1.0.0, corrected to them), in the DFT code, 7 runs (78 atoms): 120 to 903 s each on 8 vCPUs (AMD EPYC, AMD EPYC 9755, Intel Xeon).", "r²SCAN+rVV10 points that relax a cluster (first steps chosen on PET-MAD-S v1.6.0, corrected to them), in the DFT code, 5 runs (78 atoms): 259 to 484 s each on 8 vCPUs (AMD EPYC, AMD EPYC 9755, Intel Xeon).", "r²SCAN+rVV10 points that relax a cluster (first steps chosen on PET-OMat-S v1.0.0, corrected to them), in the DFT code (78 atoms): 95 s on 8 vCPUs (Intel Xeon).", "r²SCAN+rVV10 points that relax a cluster, with the search for lower states (first steps chosen on PET-MAD-S v1.6.0, corrected to them), in the DFT code, 3 runs (78 atoms): 730 to 2,119 s each on 16 vCPUs (AMD EPYC 9755, Intel Xeon).", "PBEsol points that relax a cluster, with the search for lower states (first steps chosen on PET-MAD-S v1.6.0, corrected to them), in the DFT code, 2 runs (78 atoms): 748 to 2,274 s each on 16 vCPUs (Intel Xeon).", "rev-vdW-DF2 points that relax a cluster, with the search for lower states (first steps chosen on PET-MAD-S v1.6.0, corrected to them), in the DFT code, 2 runs (78 atoms): 311 to 647 s each on 16 vCPUs (AMD EPYC, Intel Xeon).", "HSE06+D3(BJ) single point of a cluster on its slab, with the search for lower states, in the DFT code, 2 runs (78 atoms): 1,720 to 3,738 s each on 32 vCPUs (AMD EPYC, Intel Xeon).", "r²SCAN+rVV10 single points of a cluster lifted off its slab, with the search for lower states, in the DFT code, 2 runs (6 atoms): 125 to 180 s each on 8 vCPUs (Intel Xeon)."]}